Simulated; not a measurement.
{"material": "amorphous Sb₂₃Se₇₇", "family": "chalcogenide glasses", "design": {"Ge": 0, "As": 0, "Sb": 23, "Si": 0, "Ga": 0, "chalcogens": {"Se": 100}}, "nominal_atomic_percent": {"Sb": 23, "Se": 77.0}, "method": "One small cell of this glass. Two learned potentials were used, both NEPs fitted to r²SCAN-D3. The second is the first, fitted further with 1,739 structures of Sb with S, Se or Te. The second quenched this cell from the melt, at the density of its own larger glasses. The first's quench, which is also among the runs, only gave the glass's own record its density. r²SCAN-D3 in the DFT code relaxed the atoms without spin, with the volume held, and HSE06 was run on the result. A gap lies between a cell's highest filled and lowest empty levels at Γ. The gap without tail states leaves about four orbitals per hundred atoms out of each band. The formation energy is from the elements' crystals, with no correction. The quench is many orders of magnitude faster than any real melt's, and the glass has no hydrogen or pores, so a deposited film may be denser or lighter. This composition may crystallise or unmix when it is really melted. The potentials' structures are approximate, which can leave the gaps a little too narrow, and the second's haven't been compared with measurements. No glass with Sb and without Ge was compared with measurements.", "check_against_measurements": "None of these values has been checked against measurements.", "atoms_in_the_cell": {"Sb": 18, "Se": 61}, "shows_crystalline_order": false, "formation_energy_ev_per_atom": -0.064, "r2scan_gap_ev": null, "r2scan_gap_without_tail_states_ev": 1.529, "hse06_gap_ev": null, "hse06_gap_without_tail_states_ev": 2.02, "relaxation": {"converged": true, "largest_force_left_ev_per_angstrom": 0.038}, "structure_from_the_learned_potential": {"cubic_cell_side_angstrom": 13.515, "positions_angstrom": {"Sb": [[13.253, 2.688, 11.243], [10.3, 9.624, 7.023], [11.333, 1.057, 0.856], [7.509, 10.79, 3.984], [10.121, 7.145, 12.609], [10.677, 5.116, 7.24], [11.545, 12.178, 4.284], [1.922, 9.911, 0.957], [6.004, 8.317, 12.751], [6.192, 5.959, 2.35], [0.2, 6.434, 9.527], [5.357, 7.24, 8.844], [10.781, 8.831, 2.982], [1.76, 13.43, 0.113], [0.631, 6.034, 5.391], [6.027, 13.432, 1.106], [3.06, 4.208, 7.943], [3.817, 3.03, 1.073]], "Se": [[4.349, 0.833, 5.834], [0.39, 8.696, 12.644], [4.583, 9.733, 9.385], [10.144, 11.284, 2.234], [13.461, 13.036, 11.356], [7.671, 2.284, 4.165], [5.437, 9.636, 2.58], [5.995, 2.198, 13.438], [8.264, 8.168, 0.636], [3.373, 11.435, 12.941], [3.375, 5.953, 6.091], [2.799, 9.458, 5.862], [7.11, 11.285, 11.512], [6.308, 13.196, 6.466], [1.17, 5.511, 1.929], [2.618, 13.005, 6.67], [8.099, 0.484, 2.692], [7.111, 4.289, 8.106], [9.051, 10.205, 10.617], [6.931, 6.784, 10.884], [6.147, 1.526, 9.509], [0.287, 11.843, 1.552], [12.513, 9.808, 4.752], [4.83, 3.934, 3.283], [5.94, 10.924, 6.109], [2.382, 2.552, 11.09], [8.655, 8.487, 4.54], [11.668, 9.275, 12.997], [13.087, 1.829, 5.738], [2.293, 11.539, 4.858], [5.07, 7.768, 3.922], [11.577, 11.035, 8.928], [4.83, 13.382, 10.549], [13.451, 2.5, 0.362], [13.235, 5.279, 11.775], [3.462, 5.833, 9.966], [0.385, 4.242, 8.085], [11.238, 2.475, 4.391], [2.273, 9.609, 9.648], [8.242, 0.417, 9.353], [11.306, 13.045, 12.248], [4.578, 6.401, 0.39], [9.777, 2.183, 9.639], [8.087, 12.461, 13.282], [1.008, 7.478, 3.174], [11.417, 6.397, 5.135], [2.687, 0.575, 9.841], [13.033, 12.316, 7.624], [8.212, 5.833, 6.672], [8.091, 9.693, 8.544], [9.34, 1.996, 5.746], [11.196, 5.806, 1.124], [1.182, 9.364, 7.549], [9.536, 11.954, 5.976], [9.748, 2.773, 13.15], [0.733, 4.023, 3.707], [8.56, 4.163, 9.999], [11.167, 7.012, 8.962], [3.131, 0.844, 2.328], [9.483, 4.262, 1.445], [12.089, 0.996, 7.727]]}}, "structure_relaxed_by_dft": {"cubic_cell_side_angstrom": 13.515, "positions_angstrom": {"Sb": [[13.223, 2.203, 11.334], [9.918, 9.724, 7.181], [11.033, 0.614, 0.543], [7.693, 10.651, 3.793], [10.639, 6.201, 12.574], [10.603, 5.279, 7.382], [11.603, 11.897, 4.334], [1.101, 9.634, 0.356], [6.524, 8.08, 12.798], [6.21, 5.762, 2.372], [0.073, 6.969, 9.903], [5.418, 7.555, 8.927], [10.874, 8.339, 3.304], [1.941, 13.268, 13.459], [1.092, 6.33, 5.85], [6.163, 0.165, 0.911], [3.218, 4.581, 8.411], [3.687, 3.058, 1.139]], "Se": [[4.682, 0.487, 5.452], [13.123, 9.371, 11.65], [4.677, 10.021, 9.472], [10.469, 10.813, 2.249], [13.509, 13.086, 11.06], [7.523, 2.55, 4.097], [5.604, 9.59, 2.126], [6.062, 2.603, 0.156], [8.611, 7.462, 0.628], [3.146, 10.83, 12.964], [3.696, 6.078, 6.351], [2.748, 10.007, 6.052], [7.421, 11.253, 12.335], [5.937, 12.535, 6.787], [1.258, 6.079, 2.322], [2.47, 0.195, 6.127], [7.446, 0.286, 3.188], [7.063, 4.165, 8.025], [8.784, 10.126, 10.849], [7.236, 6.861, 10.629], [6.197, 1.177, 9.131], [0.153, 11.911, 1.257], [12.288, 9.51, 5.183], [4.57, 4.008, 3.385], [5.964, 10.409, 5.777], [2.268, 2.719, 10.99], [8.508, 8.257, 4.455], [11.174, 8.743, 12.916], [12.705, 2.275, 5.986], [1.828, 11.828, 4.876], [4.995, 7.924, 3.607], [11.451, 11.128, 8.844], [4.833, 13.465, 10.833], [13.381, 1.946, 0.431], [13.336, 5.473, 11.942], [3.421, 6.401, 10.238], [0.576, 4.751, 7.973], [11.281, 2.139, 4.101], [2.372, 10.09, 9.832], [8.313, 0.434, 8.945], [11.226, 12.969, 11.719], [4.934, 6.134, 0.204], [9.691, 2.316, 9.737], [8.278, 13.497, 12.673], [2.388, 7.782, 3.415], [11.55, 6.102, 5.185], [2.91, 0.692, 9.842], [12.965, 12.163, 7.408], [8.094, 5.988, 6.908], [7.712, 10.318, 8.708], [9.314, 2.257, 5.494], [11.414, 5.329, 1.436], [1.348, 9.258, 7.773], [9.406, 11.935, 5.81], [9.717, 2.705, 13.113], [1.057, 4.426, 3.977], [8.115, 3.971, 10.132], [11.005, 7.179, 9.205], [3.366, 0.662, 2.123], [9.587, 3.86, 1.658], [11.999, 0.855, 7.679]]}}, "notes_on_the_results": {"why_null": "Values of r2scan_gap_ev and hse06_gap_ev that aren't known to be sound are left out."}, "run_times": ["the first learned potential's quench at 0.5 K/ps in LAMMPS, 4 melts to a run, 4 runs (400 atoms): 6,421 to 6,570 s each on 4 vCPUs (AMD EPYC).", "the second learned potential's quench at 0.5 K/ps in LAMMPS, 16 melts to a run: 4,441 s on 16 vCPUs (Intel Xeon).", "the second learned potential's quench of small cells in LAMMPS, 6 cells to a run: 155 s on 8 vCPUs (AMD EPYC).", "r²SCAN-D3 relaxation of the atoms in the DFT code, 6 cells to a run: 281 s on 16 vCPUs (AMD EPYC).", "HSE06 single point, 6 cells to a run: 548 s on 16 vCPUs (Intel Xeon).", "r²SCAN-D3 single point, 6 cells to a run: 82 s on 16 vCPUs (Intel Xeon)."]}